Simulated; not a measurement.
{"formula": "K3As2Br9", "space_group": "P6_3/m", "property": "lattice thermal conductivity", "of": {"temperature_K": 300}, "method": {"name": "harmonic phonons by finite displacements in r²SCAN+rVV10", "program": "Our DFT code for the forces and phonopy 4.13 for the interpolation, with our own scripts for the force constants and sums", "known_error": "In our tests of r²SCAN, 11 of 136 crystals with a measured structure had an imaginary mode, and in 7 crystals whose lowest mode was at 20i to 73i cm⁻¹, VASP's lay within 9 cm⁻¹ of it."}, "notes": ["The remaining notes are on the crystal's structure and ground state.", "The gap of a halide in r²SCAN+rVV10 is typically 25 to 35% too narrow, by our tests."], "caution": "Some of these results are doubtful; see the notes after them.", "values": {"conductivity_W_per_m_K": null}, "structure": {"cell": {"a": 7.462, "c": 18.176}, "sites": [["K", "2a", 0, 0, 0.25], ["K", "4f", "1/3", "2/3", 0.0906], ["As", "4f", "1/3", "2/3", 0.6529], ["Br", "6h", 0.0106, 0.4455, 0.25], ["Br", "12i", 0.1202, 0.3453, 0.5802]], "relaxed_in": "r²SCAN+rVV10", "starting_structure": "a guess, made by putting other elements into another crystal's structure, and relaxing or resizing it with learned potentials"}, "ground_state": {"method": "r²SCAN+rVV10", "program": "our DFT code", "energy_above_hull_meV_per_atom": 0, "magnetic_order": "none"}, "notes_on_the_results": {"notes": ["No conductivity was calculated, since the Boltzmann equation needs every phonon to be real.", "There are imaginary modes at 4 of the 4 wavevectors that were calculated. The lowest calculated mode is 16i cm⁻¹ at M. It has 83% of its kinetic energy on Br. Br moves furthest. So the crystal would probably distort at 0 K, unless zero-point motion prevents it. Heat can make such a structure stable, which harmonic phonons can't show."]}, "run_times": {"this_property": ["Our DFT code, r²SCAN+rVV10 single point, 68 runs: from 12 s (28 atoms, 32 k-points) to 1.8 min (56 atoms, 16 k-points) on 16 vCPUs (Intel Xeon), summing to 60 min.", "Our DFT code, r²SCAN DFPT permittivity and Born charges with their ground state (28 atoms, 32 k-points, further k-points of its own for the field's response): 81 s on 16 vCPUs (Intel Xeon).", "phonopy, phonon spectrum and thermal properties from given force constants (28 atoms): 5 s on 4 vCPUs (AMD EPYC).", "phonopy, phonon density of states from given force constants (28 atoms): 2 s on 4 vCPUs (AMD EPYC).", "Together these used 16 vCPU-hours."]}}